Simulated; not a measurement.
{"formula": "Li4CrWPo2O12", "space_group": "P1", "property": "orbital make-up of the electronic states", "method": {"name": "r²SCAN, with Löwdin's projections of the states", "program": "our DFT code", "known_error": "In our tests on 61 crystals, our DFT code and VASP agreed within 0.05 eV on a centre and 1 point on a share nine times in ten, but another choice of orbitals often changes a share by 10 to 60% of itself, and typically moves a centre by 0.1 eV, or by 0.3 for an early metal's d and 0.7 for a metal's p."}, "notes": ["Our DFT code projects the states on free atoms' orbitals, made orthogonal by Löwdin's method, and our own script averages over energy, so counts and shares are approximate.", "A shell's centre is the mean energy of the middle 80% of its filled states, over all its element's atoms, and its marks are the means around their 10% and 90% points. Its count includes its share of the bonds, so a formally empty shell has one too.", "What a shell has below the lowest energy that is counted, as in the 2s bands of N, O and F, is left out, so its count can be short.", "Energies are from the valence-band top, and states are counted down to −12 eV. A shell may have gaps between its marks, so its centre is a mean and needn't be a level. Weight in a distant band can pull a mark far out, and the centre too.", "The shares of the highest filled and the lowest empty state are means over any states that are degenerate with them. Those within 0.3 eV can differ, since a flatter band nearby can outweigh that state.", "The rest of the states lies in shells that aren't named, such as most elements' outer s, or in no orbital, as between the atoms. Most metals' empty p shells aren't projected on, so their neighbours' counts and shares take in part of that weight.", "These states are calculated without spin–orbit coupling, which would split Po 6p and W 5d.", "The remaining notes are on the crystal's structure and ground state.", "Nearly all the compounds of Po from which the hull is built are copies of like elements' compounds, so a missing competing phase is likelier than usual."], "caution": "The crystal's structure or ground state is in some doubt; see the notes after the results.", "values": {"filled_shells": {"Cr 3d": {"electrons_per_atom": 3.9, "centre_eV": -4.51, "lower_mark_eV": -5.4, "upper_mark_eV": -2.3}, "W 5d": {"electrons_per_atom": 3.1, "centre_eV": -4.25, "lower_mark_eV": -5.6, "upper_mark_eV": -2.4}, "Po 6p": {"electrons_per_atom": 1.7, "centre_eV": -4.14, "lower_mark_eV": -5.7, "upper_mark_eV": -1.5}, "O 2p": {"electrons_per_atom": 4.9, "centre_eV": -2.52, "lower_mark_eV": -5.1, "upper_mark_eV": -0.7}}, "shares_within_0.3_eV_of_the_valence_band_top_percent": {"O 2p": 83, "Po 6p": 3, "Cr 3d": 2, "W 5d": 1, "the rest": 11}, "shares_within_0.3_eV_of_the_conduction_band_bottom_percent": {"Cr 3d": 54, "O 2p": 37, "Po 6p": 3, "the rest": 6}, "shares_of_the_highest_filled_state_percent": {"O 2p": 78, "Po 6p": 5, "Cr 3d": 2, "W 5d": 1, "the rest": 14}, "shares_of_the_lowest_empty_state_percent": {"Cr 3d": 56, "O 2p": 35, "Po 6p": 3, "W 5d": 1, "the rest": 6}}, "structure": {"cell": {"a": 5.12, "b": 5.836, "c": 7.921, "alpha": 101.45, "beta": 90.87, "gamma": 90.59}, "sites": [["Li", "1a", 0, 0, 0], ["Li", "1a", 0.0052, 0.0052, 0.4892], ["Li", "1a", 0.4739, 0.574, 0.9897], ["Li", "1a", 0.4905, 0.7364, 0.4174], ["Cr", "1a", -0.014, 0.6161, 0.184], ["W", "1a", 0.4827, 0.1031, 0.7301], ["Po", "1a", -0.0178, 0.5715, 0.7022], ["Po", "1a", 0.5073, 0.1216, 0.2352], ["O", "1a", 0.1222, 0.6688, 0.944], ["O", "1a", 0.1835, 0.2696, 0.6284], ["O", "1a", 0.1517, 0.982, 0.2502], ["O", "1a", 0.301, 0.8296, 0.6212], ["O", "1a", 0.2884, 0.5422, 0.2254], ["O", "1a", 0.3405, 0.1387, 0.9389], ["O", "1a", 0.6311, 0.0748, 0.4726], ["O", "1a", 0.6347, 0.4173, 0.7745], ["O", "1a", 0.6968, 0.8303, 0.1116], ["O", "1a", 0.8469, 0.3753, 0.0867], ["O", "1a", 0.7832, 0.9653, 0.7725], ["O", "1a", 0.8548, 0.6552, 0.3767]], "relaxed_in": "r²SCAN", "starting_structure": "a guess, made by putting other elements into another crystal's structure, with its cell estimated from like compounds, by learned potentials and a fit to DFT's volumes"}, "ground_state": {"method": "r²SCAN", "program": "our DFT code", "energy_above_hull_meV_per_atom": 110, "magnetic_order": "none"}, "notes_on_the_results": {"notes": ["The remaining notes are on the crystal's structure and ground state.", "The crystal's relaxation moved far from the starting structure.", "Spin–orbit coupling narrows the gap in r²SCAN little, if at all. In our tests on such compounds of Pb, Bi or Po, that gap was typically 20 to 30% narrower than HSE06's, which may itself be too wide."]}, "run_times": {"this_property": ["Our DFT code, r²SCAN single point with density of states (20 atoms, 100 k-points, 770-point k-mesh for the density of states): 2.4 min on 16 vCPUs (Intel Xeon)."]}}